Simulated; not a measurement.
{"series": "Pairs of La on a site of Zr with a defect on a site of O in monoclinic ZrO2, at the charge +3", "what_changes": "the partner", "about": "These values are gathered from the members' own records, and the series may have further members that aren't given here. A pair of members is compared in the methods that have both. The methods disagree on it if two put it in opposite orders, each by more than any stated margin, and it's otherwise too close to tell if one is within that margin. Signs are counted likewise. A percentage is null where the mean size is within the margin. Agreement between methods doesn't show that they're right.", "quantities": [{"quantity": "the relaxation volume with the Fermi level tied to the conduction band's edge, in Å³", "methods_and_checks": ["Plane-wave PAW DFT, from supercells' stresses, with each method on its own lattice. Against measurements, and as a share of their mean size, HSE06 missed the volumes of 12 dopants in Si, Ge, GaAs and diamond by 20% on average, the pressure shifts of 16 levels in Si, Ge, GaAs and InP by 19%, and the traceless dipoles of 6 defects in Si and diamond by 26%, with every clear sign right. Most of those levels' shifts are largely the band's own. No other host was checked, and so no oxide or nitride."], "members": [{"member": "C on a site of O", "HSE06": 11.7, "DD-r²SCAN": 9.7, "r²SCAN": 9.7}, {"member": "N on a site of O", "HSE06": 18.3, "DD-r²SCAN": 21.7, "r²SCAN": 21.7}], "agreement": {"margin": 0.7, "all methods": {"on_each_member's_sign": {"agree": 2, "disagree": 0}, "on_each_pair's_order": {"agree": 1, "disagree": 0}}, "DD-r²SCAN against HSE06": {"on_each_member's_sign": {"agree": 2, "disagree": 0}, "on_each_pair's_order": {"agree": 1, "disagree": 0}, "mean_difference": 0.7, "mean_absolute_difference_as_percent_of_the_mean_size": 18.0, "mean_absolute_difference_in_changes_between_members_as_percent_of_their_mean_size": 81.8}, "r²SCAN against HSE06": {"on_each_member's_sign": {"agree": 2, "disagree": 0}, "on_each_pair's_order": {"agree": 1, "disagree": 0}, "mean_difference": 0.7, "mean_absolute_difference_as_percent_of_the_mean_size": 18.0, "mean_absolute_difference_in_changes_between_members_as_percent_of_their_mean_size": 81.8}}}]}